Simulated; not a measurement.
{"property": "binding of a point defect to a dislocation", "host": "Ta", "host_structure": "bcc", "dislocation": "1/2⟨111⟩ screw dislocation", "burgers_vector": "1/2⟨111⟩, 2.84 Å long", "line": "⟨111⟩", "defect": "interstitial He", "series": ["Interstitials at the 1/2⟨111⟩ screw dislocation in Ta, by defect", "Interstitial He at the dislocations of Ta, by dislocation", "Interstitial He at the 1/2⟨111⟩ screw dislocation in bcc elements, by host"], "definition": "The defect's energy in the perfect crystal less that at its best place found at the core, each over the same cell without it, so that a positive value means attraction. The defect is defined by the atoms added and removed, and may take any shape.", "cell": "A periodic cell of 405 atoms, 8.5 Å long along the line, has two straight dislocations of opposite sign. Each lies 20 Å from the nearest other, and the cell was strained to cancel its mean normal stresses across the line, which leaves shear stresses of up to 0.2 GPa. One dislocation takes the defect.", "method": "Plane-wave PAW DFT in our DFT code, at 0 K, with no vibrations or spin–orbit coupling. Every run has a cutoff of 330 eV (the middle of its fade, and below the program's default for many elements), with our DFT code's larger frozen core for Ta, and Gaussian smearing of 0.25 eV. PBEsol relaxed the structures, at its own lattice. The values in r²SCAN and RPBE are single points on those, scaled to each one's own volume. Each supercell's energy follows our DFT code's search for lower electronic states, magnetic ones included. The reference is a perfect supercell of 216 atoms with the same length along the line. Forces are under 0.02 eV/Å, with the atoms over 11 Å across the line from the defect held, on a 1×1×2 k-mesh that is shifted by a quarter step. Half-shifted meshes of 2×2×7 and 3×3×7 in the two cells, run from the same moments with no new search, change PBEsol's binding by -0.02 eV, which is added to each method's value. They also decide between places within 0.08 eV.", "search": "At the core the learned potential PET-MAD made 79 relaxations, from unlike hollows and other places and from random leaps. DFT relaxed 4 structures: the lowest of those. The perfect crystal was searched likewise, with 2 in DFT.", "known_errors": "This kind of calculation narrowly missed its check against measurements. r²SCAN gave 9 of 13 bindings within a factor of 1.5 (median error 18%), while H in Al, N in Fe, O in Ta and Ag in Al were 36 to 70% too weak. Differences between like cases had 13 of 16 signs right, but a median error of 53%, where 50% was allowed. That covers only the hosts Al, Fe, Ni, Cu, Ag, Ta and W. In a test with embedded-atom potentials, this cell bound a vacancy 1% more strongly in W and 7% more strongly in Fe than a cell over twice as wide. In 5 DFT repeats, a line at least half as long again changed the binding by 0.015 eV (3%) on average. In 11 random cases, a search twice as wide and from another seed changed none by over 0.03 eV (3%). On nine bindings in Al, Cu, Mo and W, eight of them in smaller cells, r²SCAN in VASP differed by 0.012 eV (2%) on average, and by at most 0.035 eV (9%). On 27 in Al, Nb and Ta it differed by 0.029 eV (4%) on average, and most for Fe, whose moments differed too: by 0.12 eV (14%) in Ta, and by 0.23 eV in Nb, where our DFT code found no binding. In 58 tests of r²SCAN, PBEsol and RPBE on small cells, these settings gave forces within 0.5% of those at 600 eV with the default cores.", "binding_energy_eV": {"PBEsol": 0.03, "r²SCAN": 0.03, "RPBE": 0.03}, "agreement": "At least one is within 0.03 eV of zero, so the sign is unsure. They span 0.00 eV, or 0% of their mean size.", "by_place": {"about": "PBEsol's binding at each unlike place that it relaxed, on the relaxations' mesh, plus the finer meshes' change of the best place's binding. So the other rows can be 0.1 eV off.", "columns": ["x from the core's middle (Å)", "y", "the clean site's volume (% over the crystal's)", "nearest atoms", "binding (eV)"], "rows": [[2.5, 7.2, 0.4, "4 Ta at 1.99–2.00 Å", 0.03], [0.1, 7.8, 0.5, "4 Ta at 1.99–2.02 Å", -0.05], [2.3, 0.2, 1.6, "4 Ta at 1.98–2.09 Å", -0.09], [-1.4, 0.8, 1.6, "4 Ta at 1.92–2.20 Å", -0.11]]}, "structures_in_PBEsol": {"about": "Of the main states. Atoms are given in Å from the guest, with z along the line, and at the core y normal to {110}. The crystal's nearest neighbours are 2.84 Å apart. An interstitial's clean site is the six nearest atoms of the clean cell. A Löwdin charge depends on its basis, and suits only a comparison of the two places.", "clean_core": {"atoms_unlike_the_crystal's_by_common_neighbour_analysis_in_2.84_ang_of_line": {"other": 3}}, "at_the_core": {"ang_from_the_core's_middle": 7.6, "clean_site's_Voronoi_volume_percent_over_the_crystal's": 0.4, "nearest_atoms": "4 Ta at 1.99–2.00 Å", "host_atoms_that_moved_over_0.3_bonds": 0, "Lowdin_charge_e": 0.26, "moment_added_to_the_cell_muB": 0.0, "atoms": ["He 0.00 0.00 0.00", "Ta -1.49 1.27 -0.37", "Ta -0.02 -1.26 1.55", "Ta 0.02 -1.26 -1.55", "Ta 1.48 1.26 0.48", "Ta 1.37 1.17 -2.41", "Ta 2.72 -1.17 -0.62", "Ta -2.72 -1.16 0.70", "Ta -1.37 1.17 2.52", "Ta -2.70 -1.16 -2.15", "Ta -1.35 1.16 -3.19", "Ta 2.71 -1.17 2.23", "Ta 0.00 3.48 -1.36", "Ta 1.36 -3.48 0.29", "Ta 1.35 1.16 3.30", "Ta -1.34 -3.50 -0.44", "Ta 0.00 3.48 1.49"]}, "in_the_perfect_crystal": {"nearest_atoms": "4 Ta at 1.99–2.00 Å", "host_atoms_that_moved_over_0.3_bonds": 0, "Lowdin_charge_e": 0.26, "moment_added_to_the_cell_muB": 0.0, "atoms": ["He 0.00 0.00 0.00", "Ta -0.35 -1.90 -0.50", "Ta 1.09 0.64 -1.54", "Ta -1.82 0.64 0.51", "Ta 1.11 0.62 1.54", "Ta -1.68 0.60 -2.39", "Ta -0.32 -1.76 2.40", "Ta -0.34 2.93 -0.48", "Ta 2.37 -1.76 0.49", "Ta -0.33 -1.74 -3.31", "Ta -3.01 -1.74 -1.42", "Ta -3.01 -1.74 1.43", "Ta -1.67 0.59 3.32", "Ta 2.36 -1.74 -2.36", "Ta -0.33 2.92 2.37", "Ta 3.71 0.58 -0.47", "Ta 2.36 2.92 0.47"]}}, "run_times": ["PBEsol relaxation of the host alone in the dipole's cell, with a search for lower electronic states, in our DFT code (405 atoms): 93 s on one H100.", "a search of a defect's sites and shapes, with the learned potential PET-MAD, 2 runs (216 to 405 atoms): 141 to 350 s each on 16 vCPUs (AMD EPYC).", "PBEsol relaxation of the defect in the dipole's cell, with a search for lower electronic states, in our DFT code, 4 runs (406 atoms): 83 to 87 s each on one H100.", "PBEsol single point of the host alone in the dipole's cell, on a finer mesh, in our DFT code (405 atoms): 29 s on one H200.", "PBEsol single point of the defect in the dipole's cell, on a finer mesh, in our DFT code (406 atoms): 28 s on one H100.", "r²SCAN single point of the defect in the dipole's cell, with a search for lower electronic states, in our DFT code (406 atoms): 122 s on one H100.", "r²SCAN single point of the host alone in the dipole's cell, with a search for lower electronic states, in our DFT code (405 atoms): 117 s on one H200.", "RPBE single point of the defect in the dipole's cell, with a search for lower electronic states, in our DFT code (406 atoms): 69 s on one H100.", "RPBE single point of the host alone in the dipole's cell, with a search for lower electronic states, in our DFT code (405 atoms): 63 s on one H200.", "PBEsol relaxation of the host alone in the perfect supercell, with a search for lower electronic states, in our DFT code (216 atoms): 680 s on 16 vCPUs (AMD EPYC).", "PBEsol relaxation of the defect in the perfect supercell, with a search for lower electronic states, in our DFT code, 2 runs (217 atoms): 30 to 31 s each on one H100.", "PBEsol single point of the host alone in the perfect supercell, on a finer mesh, in our DFT code (216 atoms): 20 s on one H200.", "PBEsol single point of the defect in the perfect supercell, on a finer mesh, in our DFT code (217 atoms): 19 s on one H100.", "r²SCAN single point of the defect in the perfect supercell, with a search for lower electronic states, in our DFT code (217 atoms): 42 s on one H100.", "r²SCAN single point of the host alone in the perfect supercell, with a search for lower electronic states, in our DFT code (216 atoms): 1,587 s on 16 vCPUs (AMD EPYC).", "RPBE single point of the defect in the perfect supercell, with a search for lower electronic states, in our DFT code (217 atoms): 25 s on one H100.", "RPBE single point of the host alone in the perfect supercell, with a search for lower electronic states, in our DFT code (216 atoms): 688 s on 16 vCPUs (AMD EPYC)."]}